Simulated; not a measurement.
{"formula": "CaAuGa3", "space_group": "Cmcm", "property": "orbital make-up of the electronic states", "method": {"name": "r²SCAN, with Löwdin's projections of the states", "program": "our DFT code", "known_error": "In our tests on 61 crystals, our DFT code and VASP agreed within 0.05 eV on a centre and 1 point on a share nine times in ten, but another choice of orbitals often changes a share by 10 to 60% of itself, and typically moves a centre by 0.1 eV, or by 0.3 for an early metal's d and 0.7 for a metal's p."}, "notes": ["Our DFT code projects the states on free atoms' orbitals, made orthogonal by Löwdin's method, and our own script averages over energy, so counts and shares are approximate.", "A shell's centre is the mean energy of the middle 80% of its filled states, over all its element's atoms, and its marks are the means around their 10% and 90% points. Its count includes its share of the bonds, so a formally empty shell has one too.", "Energies are from the Fermi level, and states are counted down to −12 eV, or −17 for Ga 4s and Ga 4p. A shell may have gaps between its marks, so its centre is a mean and needn't be a level. Weight in a distant band can pull a mark far out, and the centre too.", "Densities of states are of both spins, and are converged to about 5%, except beside narrow peaks and in dips. Those at the Fermi level are averaged over about 0.1 eV, so beside a steep edge they take in its tail.", "The rest of the states lies in shells that aren't named, such as most elements' outer s, or in no orbital, as between the atoms. Most metals' empty p shells aren't projected on, so their neighbours' counts and shares take in part of that weight.", "The empty d shell of Ca is projected on for the shares, and not for the counts.", "The d shell of Ca is wide enough to take in part of the neighbours' states, so its weight at the Fermi level can be too high.", "These states are calculated without spin–orbit coupling, which would split Au 5d."], "values": {"filled_shells": {"Au 5d": {"electrons_per_atom": 9.6, "centre_eV": -5.34, "lower_mark_eV": -6.4, "upper_mark_eV": -4.0}, "Ga 4s": {"electrons_per_atom": 1.2, "centre_eV": -6.46, "lower_mark_eV": -10.1, "upper_mark_eV": -1.8}, "Ga 4p": {"electrons_per_atom": 2.4, "centre_eV": -3.47, "lower_mark_eV": -8.2, "upper_mark_eV": -0.6}}, "states_at_the_fermi_level_per_eV_per_atom": 0.31, "mean_states_per_eV_per_atom_in_ranges_from_the_fermi_level": {"−1.5 to 0 eV": 0.39, "−0.3 to 0 eV": 0.3, "0 to 0.3 eV": 0.31, "0 to 1.5 eV": 0.25}, "shares_at_the_fermi_level_percent": {"Ga 4p": 58, "Ca 3d": 17, "Ga 4s": 11, "Au 5d": 5, "the rest": 9}, "states_at_the_fermi_level_per_eV_per_atom_of_its_element": {"Ca 3d": 0.26, "Au 5d": 0.078, "Ga 4s": 0.055, "Ga 4p": 0.3}}, "structure": {"cell": {"a": 5.936, "b": 11.287, "c": 5.907}, "sites": [["Ca", "4c", 0, 0.2497, 0.25], ["Au", "4c", 0, 0.8615, 0.25], ["Ga", "4c", 0, 0.639, 0.25], ["Ga", "8e", 0.2532, 0, 0]], "relaxed_in": "r²SCAN", "starting_structure": "a guess, made by putting other elements into another crystal's structure, and relaxing or resizing it with learned potentials"}, "ground_state": {"method": "r²SCAN", "program": "our DFT code", "energy_above_hull_meV_per_atom": 0, "magnetic_order": "none"}, "notes_on_the_results": {"notes": ["Within 1.5 eV of the Fermi level the density of states, per eV and atom and averaged over about 0.1 eV, is highest (0.49) at −0.85 eV. Within 1.5 eV of the Fermi level it is lowest (0.19) at +0.80 eV."]}, "run_times": {"this_property": ["Our DFT code, r²SCAN single point with density of states, 2 runs (10 atoms, 294 k-points, 1,859-point k-mesh for the density of states): 29 to 30 s each on 16 vCPUs (AMD EPYC).", "Of these, the runs added for the analysis of the shells (methods run: r²SCAN) used 7.7 vCPU-minutes.", "Of these, the runs added for the analysis of the Fermi level (methods run: r²SCAN) used 8.0 vCPU-minutes.", "A calculation may also rest on runs that weren't added for it."]}}